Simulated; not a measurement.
{"formula": "RaSrSiS4", "space_group": "P2_1/m", "property": "band gap", "method": {"name": "HSE06, without phonons or spin–orbit coupling, but for the values that name the coupling", "program": "dft", "known_error": "In our tests on crystals other than halides to which it gave 4 to 6 eV, HSE06 missed 14 measured band gaps by 0.4 eV on average, nearly always too narrow, and 28 edges of absorption by as much, either way."}, "notes": ["HSE06's band edges were sought on its k-mesh, at points where the ground state's bands lie at or near their edges, and where its own levels pointed to a narrower gap. So a place that symmetry doesn't fix is usually taken from those bands, and is only rough.", "The change that spin–orbit coupling makes to the gap is from HSE06 made self-consistent with it.", "Coordinates of k are in the reciprocal axes of the conventional cell.", "The remaining notes are on the crystal's structure and ground state.", "Nearly all the compounds of Ra from which the hull is built are copies of like elements' compounds, so a missing competing phase is likelier than usual."], "structure": {"cell": {"a": 6.489, "b": 6.751, "c": 8.856, "beta": 109.45}, "sites": [["Ra", "2e", 0.2031, 0.25, 0.4181], ["Sr", "2e", 0.2856, 0.25, 0.9578], ["Si", "2e", 0.7014, 0.25, 0.7999], ["S", "2e", 0.8747, 0.25, 0.0489], ["S", "2e", 0.9043, 0.25, 0.6544], ["S", "4f", 0.4921, 0.5001, 0.7466]], "relaxed_in": "r²SCAN+rVV10", "starting_structure": "a guess, made by putting other elements into another crystal's structure, with its cell estimated from like compounds, by learned potentials and a fit to DFT's volumes"}, "values": {"band_gap_eV": 4.23, "gap_type": "indirect", "valence_top_at": "Γ", "conduction_bottom_at": "near k = (0.32, 0, 0.07)", "least_direct_gap_eV": 4.26, "least_direct_gap_at": "near k = (0.34, 0, 0.05)", "band_gap_with_spin_orbit_eV": 4.22, "least_direct_gap_with_spin_orbit_eV": 4.27}, "ground_state": {"method": "r²SCAN+rVV10", "program": "dft", "energy_above_hull_meV_per_atom": 0, "band_gap_eV": 3.62, "band_gap_with_spin_orbit_eV": 3.62, "magnetic_order": "none"}, "run_times": {"this_property": ["HSE06 single point with band energies, 2 runs (14 atoms): 10 s (12 k-points, bands at 2 k-points) and 27 s (18 k-points, bands at 10 k-points) on 16 vCPUs (Intel Xeon).", "HSE06+SOC single point with band energies (14 atoms, 12 k-points, bands at 2 k-points): 5.7 min on 32 vCPUs (Intel Xeon).", "Together these used 3.2 vCPU-hours."]}}